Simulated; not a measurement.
{"series": "Diffusion of Al along grain boundaries of Ir (fcc)", "what_changes": "the boundary", "about": "These values are gathered from the members' own records, and the series may have further members that aren't given here. A pair of members is compared in the methods that have both. The methods disagree on it if two put it in opposite orders, each by more than any stated margin, and it's otherwise too close to tell if one is within that margin. Signs are counted likewise. A percentage is null where the mean size is within the margin. Agreement between methods doesn't show that they're right.", "quantities": [{"quantity": "activation energy in the easiest direction, in eV", "methods_and_checks": ["r²SCAN forms and saddles in the DFT code, from a learned potential's search, with the other methods as single points on those structures, scaled to their own lattices. They're at 0 K, with one defect in a small periodic cell. Each activation energy counts from the lowest state in its own cell, so a boundary that binds the mover can have a higher one than the crystal and still carry more. H, B, C, N and O were made to travel only as interstitials. This sort missed its lab check, of activation energies in metals. Differences between guests in one metal were off by 0.41 eV, or 148% of their measured size. Differences between metals' self-diffusion were off by 0.50 eV, or 54% of their measured size. Most guests' measurements are of the triple product, which includes segregation, and were compared with the route's top over the guest in the perfect crystal. The median of three of our higher-energy boundaries stood for a polycrystal. Each was taken in its easiest direction, though a real polycrystal needs the harder ones too."], "members": [{"member": "Σ3 (111)[1-10] symmetric tilt boundary", "r²SCAN": 3.65, "PBEsol": 3.96, "RPBE": 3.4}, {"member": "Σ11 (113)[1-10] symmetric tilt boundary", "r²SCAN": 2.64, "PBEsol": 2.89, "RPBE": 2.46}, {"member": "Σ3 (112)[1-10] symmetric tilt boundary", "r²SCAN": 2.99, "PBEsol": 3.07, "RPBE": 2.68}, {"member": "Σ9 (221)[1-10] symmetric tilt boundary", "r²SCAN": 2.23, "PBEsol": 2.29, "RPBE": 2.08}, {"member": "Σ5 (001) twist boundary", "r²SCAN": 2.36, "PBEsol": 2.47, "RPBE": 2.16}, {"member": "Σ7 (321)[-111] symmetric tilt boundary", "r²SCAN": 2.61, "PBEsol": 2.69, "RPBE": 2.38}, {"member": "Σ9 (114)[1-10] symmetric tilt boundary", "r²SCAN": 2.45, "PBEsol": 2.61, "RPBE": 2.26}, {"member": "Σ5 (210)[001] symmetric tilt boundary", "r²SCAN": 2.57, "PBEsol": 2.66, "RPBE": 2.35}, {"member": "Σ5 (310)[001] symmetric tilt boundary", "r²SCAN": 2.16, "PBEsol": 2.19, "RPBE": 1.95}], "agreement": {"margin": 0.05, "all methods": {"on_each_member's_sign": {"agree": 9, "disagree": 0}, "on_each_pair's_order": {"agree": 33, "disagree": 0, "too_close_to_tell": 3}}, "PBEsol against r²SCAN": {"on_each_member's_sign": {"agree": 9, "disagree": 0}, "on_each_pair's_order": {"agree": 33, "disagree": 0, "too_close_to_tell": 3}, "mean_difference": 0.13, "mean_absolute_difference_as_percent_of_the_mean_size": 4.9, "mean_absolute_difference_in_changes_between_members_as_percent_of_their_mean_size": 21.0}, "RPBE against r²SCAN": {"on_each_member's_sign": {"agree": 9, "disagree": 0}, "on_each_pair's_order": {"agree": 34, "disagree": 0, "too_close_to_tell": 2}, "mean_difference": -0.216, "mean_absolute_difference_as_percent_of_the_mean_size": 8.2, "mean_absolute_difference_in_changes_between_members_as_percent_of_their_mean_size": 10.6}}}, {"quantity": "segregation energy of the lowest state, in eV (negative where it's bound)", "methods_and_checks": ["r²SCAN forms and saddles in the DFT code, from a learned potential's search, with the other methods as single points on those structures, scaled to their own lattices. They're at 0 K, with one defect in a small periodic cell. Each activation energy counts from the lowest state in its own cell, so a boundary that binds the mover can have a higher one than the crystal and still carry more. H, B, C, N and O were made to travel only as interstitials. This sort missed its lab check, of activation energies in metals. Differences between guests in one metal were off by 0.41 eV, or 148% of their measured size. Differences between metals' self-diffusion were off by 0.50 eV, or 54% of their measured size. Most guests' measurements are of the triple product, which includes segregation, and were compared with the route's top over the guest in the perfect crystal. The median of three of our higher-energy boundaries stood for a polycrystal. Each was taken in its easiest direction, though a real polycrystal needs the harder ones too."], "members": [{"member": "Σ3 (111)[1-10] symmetric tilt boundary", "r²SCAN": -0.14, "PBEsol": -0.16, "RPBE": -0.14}, {"member": "Σ11 (113)[1-10] symmetric tilt boundary", "r²SCAN": -0.21, "PBEsol": -0.23, "RPBE": -0.2}, {"member": "Σ3 (112)[1-10] symmetric tilt boundary", "r²SCAN": -0.11, "PBEsol": -0.09, "RPBE": -0.09}, {"member": "Σ9 (221)[1-10] symmetric tilt boundary", "r²SCAN": -0.15, "PBEsol": -0.13, "RPBE": -0.13}, {"member": "Σ5 (001) twist boundary", "r²SCAN": -0.2, "PBEsol": -0.25, "RPBE": -0.21}, {"member": "Σ7 (321)[-111] symmetric tilt boundary", "r²SCAN": -0.08, "PBEsol": -0.18, "RPBE": -0.12}, {"member": "Σ9 (114)[1-10] symmetric tilt boundary", "r²SCAN": -0.35, "PBEsol": -0.43, "RPBE": -0.36}, {"member": "Σ5 (210)[001] symmetric tilt boundary", "r²SCAN": -0.41, "PBEsol": -0.47, "RPBE": -0.39}, {"member": "Σ5 (310)[001] symmetric tilt boundary", "r²SCAN": -0.18, "PBEsol": -0.23, "RPBE": -0.18}], "agreement": {"margin": 0.05, "all methods": {"on_each_member's_sign": {"agree": 9, "disagree": 0}, "on_each_pair's_order": {"agree": 21, "disagree": 0, "too_close_to_tell": 15}}, "PBEsol against r²SCAN": {"on_each_member's_sign": {"agree": 9, "disagree": 0}, "on_each_pair's_order": {"agree": 21, "disagree": 0, "too_close_to_tell": 15}, "mean_difference": -0.0378, "mean_absolute_difference_as_percent_of_the_mean_size": 23.0, "mean_absolute_difference_in_changes_between_members_as_percent_of_their_mean_size": 39.9}, "RPBE against r²SCAN": {"on_each_member's_sign": {"agree": 9, "disagree": 0}, "on_each_pair's_order": {"agree": 23, "disagree": 0, "too_close_to_tell": 13}, "mean_difference": 0.00111, "mean_absolute_difference_as_percent_of_the_mean_size": 7.1, "mean_absolute_difference_in_changes_between_members_as_percent_of_their_mean_size": 17.9}}}, {"quantity": "activation energy in the easiest direction less the perfect crystal's, in eV", "methods_and_checks": ["r²SCAN forms and saddles in the DFT code, from a learned potential's search, with the other methods as single points on those structures, scaled to their own lattices. They're at 0 K, with one defect in a small periodic cell. Each activation energy counts from the lowest state in its own cell, so a boundary that binds the mover can have a higher one than the crystal and still carry more. H, B, C, N and O were made to travel only as interstitials. This sort missed its lab check, of activation energies in metals. Differences between guests in one metal were off by 0.41 eV, or 148% of their measured size. Differences between metals' self-diffusion were off by 0.50 eV, or 54% of their measured size. Most guests' measurements are of the triple product, which includes segregation, and were compared with the route's top over the guest in the perfect crystal. The median of three of our higher-energy boundaries stood for a polycrystal. Each was taken in its easiest direction, though a real polycrystal needs the harder ones too."], "members": [{"member": "Σ3 (111)[1-10] symmetric tilt boundary", "r²SCAN": -0.46, "PBEsol": -0.49, "RPBE": -0.45}, {"member": "Σ11 (113)[1-10] symmetric tilt boundary", "r²SCAN": -1.47, "PBEsol": -1.56, "RPBE": -1.39}, {"member": "Σ3 (112)[1-10] symmetric tilt boundary", "r²SCAN": -1.12, "PBEsol": -1.37, "RPBE": -1.17}, {"member": "Σ9 (221)[1-10] symmetric tilt boundary", "r²SCAN": -1.87, "PBEsol": -2.16, "RPBE": -1.77}, {"member": "Σ5 (001) twist boundary", "r²SCAN": -1.75, "PBEsol": -1.98, "RPBE": -1.69}, {"member": "Σ7 (321)[-111] symmetric tilt boundary", "r²SCAN": -1.49, "PBEsol": -1.75, "RPBE": -1.47}, {"member": "Σ9 (114)[1-10] symmetric tilt boundary", "r²SCAN": -1.66, "PBEsol": -1.84, "RPBE": -1.59}, {"member": "Σ5 (210)[001] symmetric tilt boundary", "r²SCAN": -1.53, "PBEsol": -1.79, "RPBE": -1.5}, {"member": "Σ5 (310)[001] symmetric tilt boundary", "r²SCAN": -1.95, "PBEsol": -2.25, "RPBE": -1.9}], "agreement": {"margin": 0.05, "all methods": {"on_each_member's_sign": {"agree": 9, "disagree": 0}, "on_each_pair's_order": {"agree": 33, "disagree": 0, "too_close_to_tell": 3}}, "PBEsol against r²SCAN": {"on_each_member's_sign": {"agree": 9, "disagree": 0}, "on_each_pair's_order": {"agree": 33, "disagree": 0, "too_close_to_tell": 3}, "mean_difference": -0.21, "mean_absolute_difference_as_percent_of_the_mean_size": 14.2, "mean_absolute_difference_in_changes_between_members_as_percent_of_their_mean_size": 20.9}, "RPBE against r²SCAN": {"on_each_member's_sign": {"agree": 9, "disagree": 0}, "on_each_pair's_order": {"agree": 34, "disagree": 0, "too_close_to_tell": 2}, "mean_difference": 0.0411, "mean_absolute_difference_as_percent_of_the_mean_size": 3.5, "mean_absolute_difference_in_changes_between_members_as_percent_of_their_mean_size": 10.5}}}, {"quantity": "activation energy of that mover's dilute flux in the easiest direction less the perfect crystal's, in eV (with the segregation energy counted)", "methods_and_checks": ["r²SCAN forms and saddles in the DFT code, from a learned potential's search, with the other methods as single points on those structures, scaled to their own lattices. They're at 0 K, with one defect in a small periodic cell. Each activation energy counts from the lowest state in its own cell, so a boundary that binds the mover can have a higher one than the crystal and still carry more. H, B, C, N and O were made to travel only as interstitials. This sort missed its lab check, of activation energies in metals. Differences between guests in one metal were off by 0.41 eV, or 148% of their measured size. Differences between metals' self-diffusion were off by 0.50 eV, or 54% of their measured size. Most guests' measurements are of the triple product, which includes segregation, and were compared with the route's top over the guest in the perfect crystal. The median of three of our higher-energy boundaries stood for a polycrystal. Each was taken in its easiest direction, though a real polycrystal needs the harder ones too."], "members": [{"member": "Σ3 (111)[1-10] symmetric tilt boundary", "r²SCAN": -0.6, "PBEsol": -0.64, "RPBE": -0.59}, {"member": "Σ11 (113)[1-10] symmetric tilt boundary", "r²SCAN": -1.68, "PBEsol": -1.79, "RPBE": -1.59}, {"member": "Σ3 (112)[1-10] symmetric tilt boundary", "r²SCAN": -1.23, "PBEsol": -1.46, "RPBE": -1.26}, {"member": "Σ9 (221)[1-10] symmetric tilt boundary", "r²SCAN": -2.02, "PBEsol": -2.29, "RPBE": -1.9}, {"member": "Σ5 (001) twist boundary", "r²SCAN": -1.94, "PBEsol": -2.23, "RPBE": -1.9}, {"member": "Σ7 (321)[-111] symmetric tilt boundary", "r²SCAN": -1.57, "PBEsol": -1.94, "RPBE": -1.6}, {"member": "Σ9 (114)[1-10] symmetric tilt boundary", "r²SCAN": -2.01, "PBEsol": -2.27, "RPBE": -1.95}, {"member": "Σ5 (210)[001] symmetric tilt boundary", "r²SCAN": -1.94, "PBEsol": -2.25, "RPBE": -1.89}, {"member": "Σ5 (310)[001] symmetric tilt boundary", "r²SCAN": -2.13, "PBEsol": -2.48, "RPBE": -2.08}], "agreement": {"margin": 0.05, "all methods": {"on_each_member's_sign": {"agree": 9, "disagree": 0}, "on_each_pair's_order": {"agree": 29, "disagree": 1, "too_close_to_tell": 6}}, "PBEsol against r²SCAN": {"on_each_member's_sign": {"agree": 9, "disagree": 0}, "on_each_pair's_order": {"agree": 30, "disagree": 1, "too_close_to_tell": 5}, "mean_difference": -0.248, "mean_absolute_difference_as_percent_of_the_mean_size": 14.7, "mean_absolute_difference_in_changes_between_members_as_percent_of_their_mean_size": 23.2}, "RPBE against r²SCAN": {"on_each_member's_sign": {"agree": 9, "disagree": 0}, "on_each_pair's_order": {"agree": 30, "disagree": 0, "too_close_to_tell": 6}, "mean_difference": 0.04, "mean_absolute_difference_as_percent_of_the_mean_size": 3.2, "mean_absolute_difference_in_changes_between_members_as_percent_of_their_mean_size": 11.1}}}]}